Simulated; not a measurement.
{"series": "Thermal ALD from Mo(CO)6 and SiH3N(CH3)2", "what_changes": "the film or its face", "about": "These values are gathered from the members' own records, and the series may have further members that aren't given here. A pair of members is compared in the methods that have both. The methods disagree on it if two put it in opposite orders, each by more than any stated margin, and it's otherwise too close to tell if one is within that margin. Signs are counted likewise. A percentage is null where the mean size is within the margin. Agreement between methods doesn't show that they're right.", "quantities": [{"quantity": "the lowest temperature at which the precursor by itself goes on depositing its metal, or a carbide, nitride, oxide or phosphide of it, in K", "methods_and_checks": ["Our own mean-field simulations of thermal ALD on one face of the film, every 25 °C from 50 to 650 °C, with rate constants from plane-wave DFT: rev-vdW-DF2's structures and vibrations, and each functional's single points. Doses are 10 Pa of the precursor for 2 s and 100 Pa of each co-reactant for 10 s. optB88-vdW is close kin to rev-vdW-DF2, and RPBE has no dispersion, which can give a molecule a false barrier to landing. The model has only the film's own surface and buries free carbon only where a quantity says so, so it can miss the decomposition that ends a real window. It assumes that by-products never return, so that an uphill cycle can run, that a dose of Si or B limits itself, and that just one layer of a compound film can react in a cycle, and mixes freely. It also assumes that H and a co-reactant's own species don't crowd the precursor's, though in DFT's layers they do. Many windows rest on that, so a note gives rev-vdW-DF2's value with shared crowding where it differs. Each cycle has its own list of steps, whose choice can change a carbon-bearing precursor's growth hundreds of times, and decide whether there is any. A full layer can jam, since a step's products need their whole size in it, which can give a false lack of growth. Growth can be very sensitive to those sizes: making one residue 7% smaller cut one cycle's a hundredfold, and giving fragments that differ only in H their own sizes, in place of one, moved some onsets by over 200 K, in several functionals alike. Growth counts as the film's where it's near its composition, the precursor doesn't go on depositing with its residues, and no one foreign solid stays favoured, with over one atom a nm² of its foreign elements on the face, through all the doses (in unlimited growth, the precursor's) of the last cycle, or of most of the last ones where they swing. One usually is after some dose, so a real film may be impure. Growth doesn't count as self-limited where a longer dose of the precursor, or of a co-reactant with Al or Zn, was found to raise the deposit steeply, to several layers. All four functionals put every checked deposition from a halide, a carbonyl or RuO4 too far uphill, by about half of its enthalpy's mean size, so a lack of growth, or etching, may be false even where they agree. This model missed our pass mark against published processes (70% of each outcome right, and temperatures within 50 K, better than guessing their median and 75% in order). So did an earlier version, whose cases guided its changes. It ran at its own doses, on flat faces, and is fitted to no case, but wasn't built blind to any. Growth counted, self-limited or not, at any temperature that the paper tried, unless one foreign solid stayed favoured. The figures are rev-vdW-DF2's. Its new cases are too few for a pass. Of 6 processes that grew the metal, it grew it in 3, but all of those are just old cases with one more dose. In 6 that grew an oxide or a nitride, it grew no metal, but nothing else either. For 7 precursors, its temperatures of decomposition were a mean 219 K from the published ones (42% of the absolute temperature; +162 K with its sign), or 120 K (23%; +40 K) if their carbon can become graphite, against 85 K for guessing their median. Many of the published ones are only upper bounds, and one is disputed. On the old cases, which are no test of the changes, it grew the metal in 19 of the 24 that did (RPBE in 4, and rev-vdW-DF2 in 2 if every adsorbate crowds every other), and wrongly in 3 of the 11 that didn't. It was off by 78 K (16%; +58 K) in 18 lowest reported temperatures of growth, against 47 K for guessing, and by 267 K (50%; +255 K) in 8 of decomposition, or 126 K (24%; +37 K) with graphite, against 86 K. Temperatures outside 50 to 650 °C count as those ends, and without graphite 9 of the 15 precursors didn't decompose below 650 °C. Most of the processes that grew the metal burn the ligands of Ru, Rh or Ir, and none confirms the model's growth from a chloride, or of a silicide or an aluminide. The model also missed our pass mark on published processes for Co, Cu, Ni, Pt, W and four nitrides, with no silicide or aluminide among them. They were listed beforehand, but the model was then changed after runs on closely related cycles, and a few weren't calculated. In rev-vdW-DF2 it grew the metal in 13 of 15 that did (7 if every adsorbate crowds every other, and 4 in RPBE), though two of those were only a Cu precursor's own decomposition. The count stayed at 13 until more of nitrogen's steps were added, which made it 14, but that came after these results had been seen, so the gain is no test. It grew the metal in just 2 of 12 more that had been set aside as poorer tests. It grew a conducting nitride in 2 of 10 that did, and only from 450 °C. Of 28 that gave an oxide, another nitride or nothing, it wrongly grew the conductor in 11 (4 with that crowding), and nothing in 14. With O₂ or O₃ as the only co-reactant, all 12 processes of Co, Cu, Ni and W really gave oxides, but it gave the metal in 7. It was off by a mean 122 K (23% of the absolute temperature; +89 K with its sign) in 11 lowest reported temperatures of growth, most of all on the nitrides, against 79 K for guessing their median. In 11 temperatures of decomposition, many only bounds and none on Cu or Ni, it was off by 264 K (51%; +264 K), or 135 K (26%; +84 K) with graphite, against 66 K. Those figures count as 650 °C the 2 that didn't grow below that, and the 7 that didn't decompose (1 with graphite)."], "members": [{"member": "Mo₃Si(110)", "note": "No temperature can be given in rev-vdW-DF2, r²SCAN+rVV10 and RPBE. Any metal from the precursor by itself grows at this compound face's rates, though it would soon cover the face, so such growth may be false. The precursor's carbon has no sink in the model's main runs, so any that stays shuts the face, and limits the growth by assumption. A lack of deposition by the precursor alone, or a window's upper end, is therefore no sign that it's stable. In the other limit, if its carbon can also become graphite with no barrier, which may be too easy, the precursor alone still stops up to 650 °C in rev-vdW-DF2. Other residues, or fragments that don't reach bare C, can still shut the face, so that is no sign of stability either.", "optB88-vdW": 873.0}, {"member": "Mo₅Si₃(110)", "note": "No temperature can be given in RPBE. Any metal from the precursor by itself grows at this compound face's rates, though it would soon cover the face, so such growth may be false. The precursor's carbon has no sink in the model's main runs, so any that stays shuts the face, and limits the growth by assumption. A lack of deposition by the precursor alone, or a window's upper end, is therefore no sign that it's stable. In the other limit, if its carbon can also become graphite with no barrier, which may be too easy, the precursor alone first goes on depositing at 450 °C in rev-vdW-DF2. Only bare C atoms and chains become graphite, so any other fragments can jam the face, and delay that by over 100 K.", "rev-vdW-DF2": 723.0, "r²SCAN+rVV10": 648.0}, {"member": "hexagonal MoSi₂(10-11)", "note": "No temperature can be given in rev-vdW-DF2, r²SCAN+rVV10, optB88-vdW and RPBE. The precursor's carbon has no sink in the model's main runs, so any that stays shuts the face, and limits the growth by assumption. A lack of deposition by the precursor alone, or a window's upper end, is therefore no sign that it's stable. In the other limit, if its carbon can also become graphite with no barrier, which may be too easy, the precursor alone still stops up to 650 °C in rev-vdW-DF2. Other residues, or fragments that don't reach bare C, can still shut the face, so that is no sign of stability either."}, {"member": "tetragonal MoSi₂(110)", "note": "No temperature can be given in RPBE. Any metal from the precursor by itself grows at this compound face's rates, though it would soon cover the face, so such growth may be false. The precursor's carbon has no sink in the model's main runs, so any that stays shuts the face, and limits the growth by assumption. A lack of deposition by the precursor alone, or a window's upper end, is therefore no sign that it's stable. In the other limit, if its carbon can also become graphite with no barrier, which may be too easy, the precursor alone first goes on depositing at 225 °C in rev-vdW-DF2. Only bare C atoms and chains become graphite, so any other fragments can jam the face, and delay that by over 100 K.", "rev-vdW-DF2": 498.0, "r²SCAN+rVV10": 523.0, "optB88-vdW": 498.0}, {"member": "tetragonal MoSi₂(112)", "note": "No temperature can be given in rev-vdW-DF2, r²SCAN+rVV10, optB88-vdW and RPBE. The precursor's carbon has no sink in the model's main runs, so any that stays shuts the face, and limits the growth by assumption. A lack of deposition by the precursor alone, or a window's upper end, is therefore no sign that it's stable. In the other limit, if its carbon can also become graphite with no barrier, which may be too easy, the precursor alone still stops up to 650 °C in rev-vdW-DF2. Other residues, or fragments that don't reach bare C, can still shut the face, so that is no sign of stability either."}]}, {"quantity": "the lowest temperature at which the precursor by itself goes on depositing if its carbon can also become graphite with no barrier, in K", "methods_and_checks": ["Our own mean-field simulations of thermal ALD on one face of the film, every 25 °C from 50 to 650 °C, with rate constants from plane-wave DFT: rev-vdW-DF2's structures and vibrations, and each functional's single points. Doses are 10 Pa of the precursor for 2 s and 100 Pa of each co-reactant for 10 s. optB88-vdW is close kin to rev-vdW-DF2, and RPBE has no dispersion, which can give a molecule a false barrier to landing. The model has only the film's own surface and buries free carbon only where a quantity says so, so it can miss the decomposition that ends a real window. It assumes that by-products never return, so that an uphill cycle can run, that a dose of Si or B limits itself, and that just one layer of a compound film can react in a cycle, and mixes freely. It also assumes that H and a co-reactant's own species don't crowd the precursor's, though in DFT's layers they do. Many windows rest on that, so a note gives rev-vdW-DF2's value with shared crowding where it differs. Each cycle has its own list of steps, whose choice can change a carbon-bearing precursor's growth hundreds of times, and decide whether there is any. A full layer can jam, since a step's products need their whole size in it, which can give a false lack of growth. Growth can be very sensitive to those sizes: making one residue 7% smaller cut one cycle's a hundredfold, and giving fragments that differ only in H their own sizes, in place of one, moved some onsets by over 200 K, in several functionals alike. Growth counts as the film's where it's near its composition, the precursor doesn't go on depositing with its residues, and no one foreign solid stays favoured, with over one atom a nm² of its foreign elements on the face, through all the doses (in unlimited growth, the precursor's) of the last cycle, or of most of the last ones where they swing. One usually is after some dose, so a real film may be impure. Growth doesn't count as self-limited where a longer dose of the precursor, or of a co-reactant with Al or Zn, was found to raise the deposit steeply, to several layers. All four functionals put every checked deposition from a halide, a carbonyl or RuO4 too far uphill, by about half of its enthalpy's mean size, so a lack of growth, or etching, may be false even where they agree. This model missed our pass mark against published processes (70% of each outcome right, and temperatures within 50 K, better than guessing their median and 75% in order). So did an earlier version, whose cases guided its changes. It ran at its own doses, on flat faces, and is fitted to no case, but wasn't built blind to any. Growth counted, self-limited or not, at any temperature that the paper tried, unless one foreign solid stayed favoured. The figures are rev-vdW-DF2's. Its new cases are too few for a pass. Of 6 processes that grew the metal, it grew it in 3, but all of those are just old cases with one more dose. In 6 that grew an oxide or a nitride, it grew no metal, but nothing else either. For 7 precursors, its temperatures of decomposition were a mean 219 K from the published ones (42% of the absolute temperature; +162 K with its sign), or 120 K (23%; +40 K) if their carbon can become graphite, against 85 K for guessing their median. Many of the published ones are only upper bounds, and one is disputed. On the old cases, which are no test of the changes, it grew the metal in 19 of the 24 that did (RPBE in 4, and rev-vdW-DF2 in 2 if every adsorbate crowds every other), and wrongly in 3 of the 11 that didn't. It was off by 78 K (16%; +58 K) in 18 lowest reported temperatures of growth, against 47 K for guessing, and by 267 K (50%; +255 K) in 8 of decomposition, or 126 K (24%; +37 K) with graphite, against 86 K. Temperatures outside 50 to 650 °C count as those ends, and without graphite 9 of the 15 precursors didn't decompose below 650 °C. Most of the processes that grew the metal burn the ligands of Ru, Rh or Ir, and none confirms the model's growth from a chloride, or of a silicide or an aluminide. The model also missed our pass mark on published processes for Co, Cu, Ni, Pt, W and four nitrides, with no silicide or aluminide among them. They were listed beforehand, but the model was then changed after runs on closely related cycles, and a few weren't calculated. In rev-vdW-DF2 it grew the metal in 13 of 15 that did (7 if every adsorbate crowds every other, and 4 in RPBE), though two of those were only a Cu precursor's own decomposition. The count stayed at 13 until more of nitrogen's steps were added, which made it 14, but that came after these results had been seen, so the gain is no test. It grew the metal in just 2 of 12 more that had been set aside as poorer tests. It grew a conducting nitride in 2 of 10 that did, and only from 450 °C. Of 28 that gave an oxide, another nitride or nothing, it wrongly grew the conductor in 11 (4 with that crowding), and nothing in 14. With O₂ or O₃ as the only co-reactant, all 12 processes of Co, Cu, Ni and W really gave oxides, but it gave the metal in 7. It was off by a mean 122 K (23% of the absolute temperature; +89 K with its sign) in 11 lowest reported temperatures of growth, most of all on the nitrides, against 79 K for guessing their median. In 11 temperatures of decomposition, many only bounds and none on Cu or Ni, it was off by 264 K (51%; +264 K), or 135 K (26%; +84 K) with graphite, against 66 K. Those figures count as 650 °C the 2 that didn't grow below that, and the 7 that didn't decompose (1 with graphite)."], "members": [{"member": "Mo₃Si(110)", "note": "No temperature can be given in rev-vdW-DF2, r²SCAN+rVV10 and RPBE. Any metal from the precursor by itself grows at this compound face's rates, though it would soon cover the face, so such growth may be false. The precursor's carbon has no sink in the model's main runs, so any that stays shuts the face, and limits the growth by assumption. A lack of deposition by the precursor alone, or a window's upper end, is therefore no sign that it's stable. In the other limit, if its carbon can also become graphite with no barrier, which may be too easy, the precursor alone still stops up to 650 °C in rev-vdW-DF2. Other residues, or fragments that don't reach bare C, can still shut the face, so that is no sign of stability either.", "optB88-vdW": 873.0}, {"member": "Mo₅Si₃(110)", "note": "No temperature can be given in RPBE. Any metal from the precursor by itself grows at this compound face's rates, though it would soon cover the face, so such growth may be false. The precursor's carbon has no sink in the model's main runs, so any that stays shuts the face, and limits the growth by assumption. A lack of deposition by the precursor alone, or a window's upper end, is therefore no sign that it's stable. In the other limit, if its carbon can also become graphite with no barrier, which may be too easy, the precursor alone first goes on depositing at 450 °C in rev-vdW-DF2. Only bare C atoms and chains become graphite, so any other fragments can jam the face, and delay that by over 100 K.", "rev-vdW-DF2": 723.0, "r²SCAN+rVV10": 648.0}, {"member": "hexagonal MoSi₂(10-11)", "note": "No temperature can be given in rev-vdW-DF2, r²SCAN+rVV10, optB88-vdW and RPBE. The precursor's carbon has no sink in the model's main runs, so any that stays shuts the face, and limits the growth by assumption. A lack of deposition by the precursor alone, or a window's upper end, is therefore no sign that it's stable. In the other limit, if its carbon can also become graphite with no barrier, which may be too easy, the precursor alone still stops up to 650 °C in rev-vdW-DF2. Other residues, or fragments that don't reach bare C, can still shut the face, so that is no sign of stability either."}, {"member": "tetragonal MoSi₂(110)", "note": "No temperature can be given in RPBE. Any metal from the precursor by itself grows at this compound face's rates, though it would soon cover the face, so such growth may be false. The precursor's carbon has no sink in the model's main runs, so any that stays shuts the face, and limits the growth by assumption. A lack of deposition by the precursor alone, or a window's upper end, is therefore no sign that it's stable. In the other limit, if its carbon can also become graphite with no barrier, which may be too easy, the precursor alone first goes on depositing at 225 °C in rev-vdW-DF2. Only bare C atoms and chains become graphite, so any other fragments can jam the face, and delay that by over 100 K.", "rev-vdW-DF2": 498.0, "r²SCAN+rVV10": 523.0, "optB88-vdW": 498.0}, {"member": "tetragonal MoSi₂(112)", "note": "No temperature can be given in rev-vdW-DF2, r²SCAN+rVV10, optB88-vdW and RPBE. The precursor's carbon has no sink in the model's main runs, so any that stays shuts the face, and limits the growth by assumption. A lack of deposition by the precursor alone, or a window's upper end, is therefore no sign that it's stable. In the other limit, if its carbon can also become graphite with no barrier, which may be too easy, the precursor alone still stops up to 650 °C in rev-vdW-DF2. Other residues, or fragments that don't reach bare C, can still shut the face, so that is no sign of stability either."}]}, {"quantity": "the width of the film's window of self-limited growth up to 400 °C, in K (25 for each temperature in it)", "methods_and_checks": ["Our own mean-field simulations of thermal ALD on one face of the film, every 25 °C from 50 to 650 °C, with rate constants from plane-wave DFT: rev-vdW-DF2's structures and vibrations, and each functional's single points. Doses are 10 Pa of the precursor for 2 s and 100 Pa of each co-reactant for 10 s. optB88-vdW is close kin to rev-vdW-DF2, and RPBE has no dispersion, which can give a molecule a false barrier to landing. The model has only the film's own surface and buries free carbon only where a quantity says so, so it can miss the decomposition that ends a real window. It assumes that by-products never return, so that an uphill cycle can run, that a dose of Si or B limits itself, and that just one layer of a compound film can react in a cycle, and mixes freely. It also assumes that H and a co-reactant's own species don't crowd the precursor's, though in DFT's layers they do. Many windows rest on that, so a note gives rev-vdW-DF2's value with shared crowding where it differs. Each cycle has its own list of steps, whose choice can change a carbon-bearing precursor's growth hundreds of times, and decide whether there is any. A full layer can jam, since a step's products need their whole size in it, which can give a false lack of growth. Growth can be very sensitive to those sizes: making one residue 7% smaller cut one cycle's a hundredfold, and giving fragments that differ only in H their own sizes, in place of one, moved some onsets by over 200 K, in several functionals alike. Growth counts as the film's where it's near its composition, the precursor doesn't go on depositing with its residues, and no one foreign solid stays favoured, with over one atom a nm² of its foreign elements on the face, through all the doses (in unlimited growth, the precursor's) of the last cycle, or of most of the last ones where they swing. One usually is after some dose, so a real film may be impure. Growth doesn't count as self-limited where a longer dose of the precursor, or of a co-reactant with Al or Zn, was found to raise the deposit steeply, to several layers. All four functionals put every checked deposition from a halide, a carbonyl or RuO4 too far uphill, by about half of its enthalpy's mean size, so a lack of growth, or etching, may be false even where they agree. This model missed our pass mark against published processes (70% of each outcome right, and temperatures within 50 K, better than guessing their median and 75% in order). So did an earlier version, whose cases guided its changes. It ran at its own doses, on flat faces, and is fitted to no case, but wasn't built blind to any. Growth counted, self-limited or not, at any temperature that the paper tried, unless one foreign solid stayed favoured. The figures are rev-vdW-DF2's. Its new cases are too few for a pass. Of 6 processes that grew the metal, it grew it in 3, but all of those are just old cases with one more dose. In 6 that grew an oxide or a nitride, it grew no metal, but nothing else either. For 7 precursors, its temperatures of decomposition were a mean 219 K from the published ones (42% of the absolute temperature; +162 K with its sign), or 120 K (23%; +40 K) if their carbon can become graphite, against 85 K for guessing their median. Many of the published ones are only upper bounds, and one is disputed. On the old cases, which are no test of the changes, it grew the metal in 19 of the 24 that did (RPBE in 4, and rev-vdW-DF2 in 2 if every adsorbate crowds every other), and wrongly in 3 of the 11 that didn't. It was off by 78 K (16%; +58 K) in 18 lowest reported temperatures of growth, against 47 K for guessing, and by 267 K (50%; +255 K) in 8 of decomposition, or 126 K (24%; +37 K) with graphite, against 86 K. Temperatures outside 50 to 650 °C count as those ends, and without graphite 9 of the 15 precursors didn't decompose below 650 °C. Most of the processes that grew the metal burn the ligands of Ru, Rh or Ir, and none confirms the model's growth from a chloride, or of a silicide or an aluminide. The model also missed our pass mark on published processes for Co, Cu, Ni, Pt, W and four nitrides, with no silicide or aluminide among them. They were listed beforehand, but the model was then changed after runs on closely related cycles, and a few weren't calculated. In rev-vdW-DF2 it grew the metal in 13 of 15 that did (7 if every adsorbate crowds every other, and 4 in RPBE), though two of those were only a Cu precursor's own decomposition. The count stayed at 13 until more of nitrogen's steps were added, which made it 14, but that came after these results had been seen, so the gain is no test. It grew the metal in just 2 of 12 more that had been set aside as poorer tests. It grew a conducting nitride in 2 of 10 that did, and only from 450 °C. Of 28 that gave an oxide, another nitride or nothing, it wrongly grew the conductor in 11 (4 with that crowding), and nothing in 14. With O₂ or O₃ as the only co-reactant, all 12 processes of Co, Cu, Ni and W really gave oxides, but it gave the metal in 7. It was off by a mean 122 K (23% of the absolute temperature; +89 K with its sign) in 11 lowest reported temperatures of growth, most of all on the nitrides, against 79 K for guessing their median. In 11 temperatures of decomposition, many only bounds and none on Cu or Ni, it was off by 264 K (51%; +264 K), or 135 K (26%; +84 K) with graphite, against 66 K. Those figures count as 650 °C the 2 that didn't grow below that, and the 7 that didn't decompose (1 with graphite)."], "members": [{"member": "Mo₃Si(110)", "note": "Any metal from the precursor by itself grows at this compound face's rates, though it would soon cover the face, so such growth may be false. The precursor's carbon has no sink in the model's main runs, so any that stays shuts the face, and limits the growth by assumption. A lack of deposition by the precursor alone, or a window's upper end, is therefore no sign that it's stable. In the other limit, if its carbon can also become graphite with no barrier, which may be too easy, the precursor alone still stops up to 650 °C in rev-vdW-DF2. Other residues, or fragments that don't reach bare C, can still shut the face, so that is no sign of stability either.", "rev-vdW-DF2": 0.0, "r²SCAN+rVV10": 0.0, "optB88-vdW": 0.0, "RPBE": 0.0}, {"member": "Mo₅Si₃(110)", "note": "Any metal from the precursor by itself grows at this compound face's rates, though it would soon cover the face, so such growth may be false. The precursor's carbon has no sink in the model's main runs, so any that stays shuts the face, and limits the growth by assumption. A lack of deposition by the precursor alone, or a window's upper end, is therefore no sign that it's stable. In the other limit, if its carbon can also become graphite with no barrier, which may be too easy, the precursor alone first goes on depositing at 450 °C in rev-vdW-DF2. Only bare C atoms and chains become graphite, so any other fragments can jam the face, and delay that by over 100 K.", "rev-vdW-DF2": 0.0, "r²SCAN+rVV10": 0.0, "optB88-vdW": 0.0, "RPBE": 0.0}, {"member": "hexagonal MoSi₂(10-11)", "note": "The precursor's carbon has no sink in the model's main runs, so any that stays shuts the face, and limits the growth by assumption. A lack of deposition by the precursor alone, or a window's upper end, is therefore no sign that it's stable. In the other limit, if its carbon can also become graphite with no barrier, which may be too easy, the precursor alone still stops up to 650 °C in rev-vdW-DF2. Other residues, or fragments that don't reach bare C, can still shut the face, so that is no sign of stability either.", "rev-vdW-DF2": 0.0, "r²SCAN+rVV10": 0.0, "optB88-vdW": 0.0, "RPBE": 0.0}, {"member": "tetragonal MoSi₂(110)", "note": "Any metal from the precursor by itself grows at this compound face's rates, though it would soon cover the face, so such growth may be false. The precursor's carbon has no sink in the model's main runs, so any that stays shuts the face, and limits the growth by assumption. A lack of deposition by the precursor alone, or a window's upper end, is therefore no sign that it's stable. In the other limit, if its carbon can also become graphite with no barrier, which may be too easy, the precursor alone first goes on depositing at 225 °C in rev-vdW-DF2. Only bare C atoms and chains become graphite, so any other fragments can jam the face, and delay that by over 100 K.", "rev-vdW-DF2": 0.0, "r²SCAN+rVV10": 0.0, "optB88-vdW": 0.0, "RPBE": 0.0}, {"member": "tetragonal MoSi₂(112)", "note": "The precursor's carbon has no sink in the model's main runs, so any that stays shuts the face, and limits the growth by assumption. A lack of deposition by the precursor alone, or a window's upper end, is therefore no sign that it's stable. In the other limit, if its carbon can also become graphite with no barrier, which may be too easy, the precursor alone still stops up to 650 °C in rev-vdW-DF2. Other residues, or fragments that don't reach bare C, can still shut the face, so that is no sign of stability either. Near or below the simulated amounts of CHC* and Si*, DFT's layers rebuild the face or react, so their saturation is unsure, and a real face may go on reacting.", "rev-vdW-DF2": 0.0, "r²SCAN+rVV10": 0.0, "optB88-vdW": 0.0, "RPBE": 0.0}], "agreement": {"margin": 25.0, "all methods but RPBE": {"on_each_member's_sign": {"agree": 0, "disagree": 0, "too_close_to_tell": 5}, "on_each_pair's_order": {"agree": 0, "disagree": 0, "too_close_to_tell": 10}}, "all methods": {"on_each_member's_sign": {"agree": 0, "disagree": 0, "too_close_to_tell": 5}, "on_each_pair's_order": {"agree": 0, "disagree": 0, "too_close_to_tell": 10}}, "r²SCAN+rVV10 against rev-vdW-DF2": {"on_each_member's_sign": {"agree": 0, "disagree": 0, "too_close_to_tell": 5}, "on_each_pair's_order": {"agree": 0, "disagree": 0, "too_close_to_tell": 10}, "mean_difference": 0.0, "mean_absolute_difference_as_percent_of_the_mean_size": null, "mean_absolute_difference_in_changes_between_members_as_percent_of_their_mean_size": null}, "optB88-vdW against rev-vdW-DF2": {"on_each_member's_sign": {"agree": 0, "disagree": 0, "too_close_to_tell": 5}, "on_each_pair's_order": {"agree": 0, "disagree": 0, "too_close_to_tell": 10}, "mean_difference": 0.0, "mean_absolute_difference_as_percent_of_the_mean_size": null, "mean_absolute_difference_in_changes_between_members_as_percent_of_their_mean_size": null}, "RPBE against rev-vdW-DF2": {"on_each_member's_sign": {"agree": 0, "disagree": 0, "too_close_to_tell": 5}, "on_each_pair's_order": {"agree": 0, "disagree": 0, "too_close_to_tell": 10}, "mean_difference": 0.0, "mean_absolute_difference_as_percent_of_the_mean_size": null, "mean_absolute_difference_in_changes_between_members_as_percent_of_their_mean_size": null}}}]}